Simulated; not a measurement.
{"material": "P-43n Ag₃PO₄(110) on Imma Zn₂SnO₄(010) [spinel (110)]", "family": "junctions of semiconductors and insulators", "design": {"substrate": "Zn2SnO4", "film": "Ag3PO4", "fit": 1}, "method": "One abrupt interface between two stoichiometric slabs in vacuum, at 0 K, with the film strained to the substrate. Indices are on the axes of each space group's standard setting. Each crystal was relaxed beforehand in r²SCAN+rVV10 in VASP. The learned potential PET-MAD ranked its faces and endings, and with D3 chose the arrangement, and but for magnetic metals and some other magnets set the film's thinning and inner displacements and each slab's far face, which DFT holds as they are. r²SCAN+rVV10 in our DFT code (PAW, 480 eV, dipole correction) relaxed up to 6 Å on each side of the interface, and the same atoms of each slab alone, for up to three pairs of endings. The values are those of the pair with the highest work of separation less the cost of its two cuts, which is the potential's less what the bare slabs gain in DFT. Band edges are those of the unstrained bulk crystals in HSE06, plus any spin–orbit shift from r²SCAN in VASP, lined up by the atoms' potentials in each slab's middle, and followed to the interface along any field there.", "check_against_measurements": {"summary": "The valence offsets were compared with published measurements on 103 pairs, whatever face was measured, and the conduction offsets on 40, many of them derived from measured gaps. They were 0.91 and 0.93 eV off (root mean square). Half of the valence offsets were within 0.38 eV, but 19 missed by over 1 eV, and the worst by 3.9 eV. Sorted afterwards, those with a face that is said to be made neutral by a partly filled plane, or with a warning of a field, did no better than predicting no change, and those with a gap of over 6 eV were about 1.2 eV off. The work and the dipole are unchecked. About a fifth of the library was added after this comparison: most of its magnets, ordered alloys and semimetals, every crystal of over 24 atoms, and those with Pr, Nd or a noble gas.", "properties": {"valence offset": {"bar": "missed, with a mean error in a change of 0.92 eV, against a bar of 0.35 and 1.76 for predicting no change", "least_change_taken_as_resolved": "0.95 eV"}, "conduction offset": {"bar": "missed, with a mean error in a change of 0.70 eV, against a bar of 0.35 and 1.42 for predicting no change", "least_change_taken_as_resolved": "0.95 eV"}}}, "known_limit": "Our DFT code often warns that a k-mesh, which is shifted off Γ, lacks the crystal's symmetry. For 107 bulk crystals with that warning, the HSE06 gaps were within 0.1 eV of VASP's. Its effect on the slabs is untested.", "warnings": ["Zn₂SnO₄ is a small ordered cell, which stands for a crystal whose mixed atoms are usually disordered. Its gap and band edges may differ from a random one's by a few tenths of an eV.", "Nothing tests how far the two crystals would react in time, or whether this interface could be grown. Other faces, endings or oxygen contents can give very different values."], "caution": "Some of these results are doubtful; see the notes after them.", "substrate": {"formula": "Zn2SnO4", "space_group": "Imma", "lattice_lengths_A": [5.984, 6.236, 8.66], "face": "(010)", "cells_in_the_ending": 1, "outer_planes_before_relaxing": "Sn₂O₄, Zn₄O₄ at 1.7 Å", "on_the_relaxed_bare_face": "each element's outermost atom lies at a depth of 0.0 Å for O, 0.2 Å for Sn and 1.5 Å for Zn", "hse06_gap_eV": 2.82, "r2scan_rvv10_gap_without_spin_orbit_coupling_eV": 1.53, "spin_orbit_coupling_included": true, "bare_ionisation_energy_eV": 7.07, "bare_electron_affinity_eV": 4.26}, "film": {"formula": "Ag3PO4", "space_group": "P-43n", "lattice_lengths_A": [5.982, 5.982, 5.982], "face": "(110)", "cells_in_the_ending": 1, "outer_planes_before_relaxing": "Ag, Ag₂O₂ at 1.0 Å, P₂O₄ at 2.1 Å (the cut goes through a plane of Ag₂, and leaves it partly filled, with Ag)", "on_the_relaxed_bare_face": "each element's outermost atom lies at a depth of 0.0 Å for Ag, 0.2 Å for O and 1.3 Å for P", "note": "The lattice lengths are the unstrained crystal's, and the bare levels the strained film's.", "hse06_gap_eV": 1.77, "r2scan_rvv10_gap_without_spin_orbit_coupling_eV": 0.56, "spin_orbit_coupling_included": true, "bare_ionisation_energy_eV": 6.35, "bare_electron_affinity_eV": 4.58}, "fit": "1 cell of Ag₃PO₄(110) on 1 of Zn₂SnO₄(010), with [001] along [100], in 51.8 Å² and 208 atoms; the film is strained by +2.4% and +0.0% in the plane and −2.1% along its normal", "values": {"valence_offset_eV": 0.51, "conduction_offset_eV": -0.54, "work_of_separation_J_per_m2": 1.63, "shortest_distance_across_A": 2.1, "interface_dipole_eV": -0.22, "alignment": "straddling (type I), with the lower conduction edge in Ag₃PO₄ and the higher valence edge in Ag₃PO₄"}, "standard_errors": {}, "definitions": {"valence_offset_eV": "The film's valence edge less the substrate's.", "conduction_offset_eV": "The film's conduction edge less the substrate's.", "work_of_separation_J_per_m2": "The energy to part the interface into two relaxed slabs, with the film still strained.", "shortest_distance_across_A": "The shortest distance between an atom of the substrate and one of the film.", "interface_dipole_eV": "How far joining raises the film's levels against the substrate's, from where a common vacuum level puts them."}, "search": ["the learned potential PET-MAD, with D3's dispersion, relaxed 32 placings of 2 pairs of endings, and has a work of separation of 1.61 J/m² for this one", "Zn₂SnO₄ ends, before relaxing and in one cell of its face, in Sn₂O₄, Zn₄O₄ at 1.7 Å", "Ag₃PO₄ ends, before relaxing and in one cell of its face, in Ag, Ag₂O₂ at 1.0 Å, P₂O₄ at 2.1 Å (the cut goes through a plane of Ag₂, and leaves it partly filled, with Ag)", "Zn₂SnO₄'s indices are on its ordered cell's axes, and its (010) is the (110) face of its parent spinel"], "other_endings": ["in the same DFT with Zn₂SnO₄ ending in Zn₄O₄, Sn₂O₄ at 1.6 Å, which ranks 0.42 J/m² behind: valence offset +0.64 eV, conduction offset −0.41 eV, dipole −0.16 eV and work of separation 1.21 J/m², with a bare ionisation energy of 7.14 eV for Zn₂SnO₄ and O–Zn nearest across (its joined cell's furthest atom, of Ag, moved 1.23 Å; less sure, for a rearranged joined cell and a rearranged bare slab)"], "bonding": "shortest distance across 2.10 Å (O–Sn, the film's atom first); contacts within 1.17 times their covalent radii and 0.7 Å of both atoms' shortest: O–Sn 3.9 per nm² at 2.10 Å, Ag–O 5.8 per nm² at 2.17–2.19 Å", "structure": {"cell_A": [[5.984, 0.0, 0.0], [0.0, 8.66, 0.0], [0.0, 0.0, 64.0]], "symbols": "Zn Zn Zn Zn O O O O O O Sn Sn O O Zn Zn Zn Zn O O O O O O Sn Sn O O Zn Zn Zn Zn O O O O O O Sn Sn O O Zn Zn Zn Zn O O O O O O Sn Sn O O Zn Zn Zn Zn O O O O O O Sn Sn O O Zn Zn Zn Zn O O O O O O Sn Sn O O Zn Zn Zn Zn O O O O O O Sn Sn O O Zn Zn Zn Zn O O O O O O Sn Sn O O Ag O O Ag Ag P P O O O O Ag Ag O O Ag Ag O O Ag Ag P P O O O O Ag Ag O O Ag Ag O O Ag Ag P P O O O O Ag Ag O O Ag Ag O O Ag Ag P P O O O O Ag Ag O O Ag Ag O O Ag Ag P P O O O O Ag Ag O O Ag Ag O O Ag Ag P P O O O O Ag Ag O O Ag", "substrate_atoms": 112, "positions_from_the_learned_potential_A": [[1.5, 6.5, 7.93], [4.49, 6.49, 7.93], [0.0, 3.57, 8.12], [2.99, 0.75, 8.12], [1.45, 8.42, 7.69], [1.54, 4.57, 7.69], [4.53, 8.42, 7.69], [4.45, 4.57, 7.69], [2.99, 6.36, 9.24], [0.0, 6.63, 9.24], [2.99, 4.29, 9.08], [0.0, 0.03, 9.08], [2.99, 2.26, 9.27], [5.98, 2.07, 9.27], [4.49, 2.16, 10.78], [1.5, 2.16, 10.78], [2.99, 7.51, 10.82], [0.0, 5.48, 10.82], [4.38, 4.27, 10.73], [4.59, 0.06, 10.73], [1.6, 4.27, 10.73], [1.39, 0.06, 10.73], [5.98, 2.04, 12.21], [2.99, 2.29, 12.21], [0.0, 0.0, 12.29], [2.99, 4.33, 12.29], [0.0, 6.62, 12.4], [2.99, 6.37, 12.4], [1.5, 6.49, 13.85], [4.49, 6.49, 13.85], [0.0, 3.11, 13.85], [2.99, 1.22, 13.85], [1.4, 8.65, 13.85], [1.59, 4.34, 13.85], [4.59, 8.65, 13.85], [4.39, 4.34, 13.85], [2.99, 6.37, 15.3], [5.98, 6.62, 15.3], [2.99, 4.33, 15.41], [5.98, 0.0, 15.41], [2.99, 2.29, 15.51], [5.98, 2.04, 15.51], [4.49, 2.16, 16.97], [1.5, 2.16, 16.97], [2.99, 7.44, 16.97], [0.0, 5.55, 16.97], [4.39, 4.32, 16.97], [4.59, 0.01, 16.97], [1.59, 4.32, 16.97], [1.4, 0.01, 16.97], [0.0, 2.04, 18.42], [2.99, 2.29, 18.42], [0.0, 0.0, 18.53], [2.99, 4.33, 18.53], [5.98, 6.62, 18.63], [2.99, 6.37, 18.63], [1.5, 6.49, 20.08], [4.49, 6.49, 20.08], [5.98, 3.11, 20.08], [2.99, 1.22, 20.08], [1.4, 8.65, 20.08], [1.59, 4.34, 20.08], [4.59, 8.65, 20.08], [4.39, 4.34, 20.08], [2.99, 6.37, 21.54], [5.98, 6.62, 21.54], [2.99, 4.33, 21.64], [0.0, 0.0, 21.64], [2.99, 2.29, 21.75], [0.0, 2.04, 21.75], [4.49, 2.16, 23.2], [1.5, 2.16, 23.2], [2.99, 7.44, 23.2], [0.0, 5.55, 23.2], [4.39, 4.32, 23.2], [4.59, 0.01, 23.2], [1.59, 4.32, 23.2], [1.4, 0.01, 23.2], [0.0, 2.04, 24.66], [2.99, 2.29, 24.66], [0.0, 0.0, 24.76], [2.99, 4.33, 24.76], [0.0, 6.62, 24.87], [2.99, 6.37, 24.87], [1.49, 6.49, 26.31], [4.48, 6.5, 26.31], [5.98, 3.09, 26.33], [2.99, 1.24, 26.32], [1.4, 0.01, 26.32], [1.59, 4.32, 26.32], [4.59, 0.01, 26.32], [4.39, 4.32, 26.32], [2.97, 6.34, 27.74], [5.98, 6.65, 27.74], [2.99, 4.29, 27.87], [0.01, 0.03, 27.87], [2.99, 2.26, 28.01], [0.02, 2.06, 28.03], [4.53, 2.21, 29.47], [1.57, 2.1, 29.56], [2.97, 7.41, 29.37], [5.97, 5.55, 29.35], [4.4, 4.37, 29.4], [4.57, 8.62, 29.42], [1.57, 4.34, 29.43], [1.41, 8.63, 29.44], [0.06, 1.79, 30.92], [3.09, 2.51, 30.87], [5.91, 8.45, 30.95], [2.93, 4.5, 30.96], [0.28, 6.51, 31.03], [3.26, 6.44, 31.04], [5.1, 1.6, 56.31], [4.52, 3.97, 56.03], [1.18, 0.0, 56.08], [5.36, 7.59, 55.57], [2.6, 5.01, 55.64], [5.53, 4.23, 54.9], [2.33, 8.57, 55.05], [3.19, 1.19, 55.05], [3.24, 7.34, 55.32], [0.47, 5.44, 55.18], [0.43, 2.97, 54.69], [2.73, 2.95, 53.74], [5.63, 1.21, 53.58], [4.72, 4.5, 53.57], [1.71, 8.4, 53.61], [4.49, 6.54, 52.88], [1.54, 6.31, 52.91], [4.7, 8.57, 52.0], [1.73, 4.26, 52.0], [5.6, 3.31, 51.67], [2.59, 0.94, 51.75], [5.61, 8.58, 50.72], [2.61, 4.25, 50.72], [3.5, 5.52, 50.7], [3.51, 2.98, 50.74], [0.51, 1.19, 50.74], [0.52, 7.31, 50.7], [2.65, 7.48, 49.71], [5.64, 5.36, 49.71], [4.71, 8.6, 49.46], [1.72, 4.23, 49.46], [4.11, 2.08, 48.65], [1.12, 2.09, 48.65], [4.71, 4.23, 47.85], [1.72, 8.6, 47.84], [5.64, 7.48, 47.59], [2.65, 5.36, 47.59], [5.61, 4.25, 46.58], [2.61, 8.58, 46.58], [3.5, 1.19, 46.56], [3.51, 7.31, 46.6], [0.51, 5.52, 46.6], [0.52, 2.98, 46.56], [2.65, 3.15, 45.57], [5.64, 1.03, 45.57], [4.71, 4.27, 45.32], [1.72, 8.56, 45.32], [4.11, 6.41, 44.51], [1.12, 6.42, 44.51], [4.71, 8.56, 43.71], [1.72, 4.27, 43.7], [5.64, 3.15, 43.45], [2.65, 1.03, 43.45], [5.61, 8.58, 42.44], [2.61, 4.25, 42.44], [3.5, 5.52, 42.42], [3.51, 2.98, 42.46], [0.51, 1.19, 42.46], [0.52, 7.31, 42.42], [2.65, 7.48, 41.43], [5.64, 5.36, 41.43], [4.71, 8.6, 41.18], [1.72, 4.23, 41.18], [4.11, 2.08, 40.37], [1.12, 2.09, 40.37], [4.71, 4.23, 39.57], [1.72, 8.6, 39.56], [5.64, 7.48, 39.31], [2.65, 5.36, 39.31], [5.61, 4.25, 38.3], [2.61, 8.58, 38.3], [3.5, 1.19, 38.28], [3.51, 7.31, 38.32], [0.51, 5.52, 38.32], [0.52, 2.98, 38.28], [2.62, 3.15, 37.23], [5.62, 0.94, 37.32], [4.71, 4.26, 37.04], [1.71, 8.57, 37.04], [4.57, 6.45, 36.28], [1.6, 6.43, 36.28], [4.65, 8.53, 35.29], [1.71, 4.4, 35.32], [5.74, 3.11, 35.28], [2.66, 0.78, 34.82], [5.69, 8.57, 34.15], [2.72, 4.32, 34.15], [3.7, 5.51, 34.22], [3.5, 2.99, 34.25], [0.54, 1.2, 34.24], [0.61, 7.33, 34.21], [2.34, 7.33, 32.8], [5.38, 5.5, 32.76], [4.9, 8.55, 32.8], [1.92, 4.41, 32.81], [4.91, 2.63, 32.57]], "relaxed_positions_A": [[1.5, 6.5, 7.93], [4.49, 6.49, 7.93], [0.0, 3.57, 8.12], [2.99, 0.75, 8.12], [1.45, 8.42, 7.69], [1.54, 4.57, 7.69], [4.53, 8.42, 7.69], [4.45, 4.57, 7.69], [2.99, 6.36, 9.24], [0.0, 6.63, 9.24], [2.99, 4.29, 9.08], [0.0, 0.03, 9.08], [2.99, 2.26, 9.27], [5.98, 2.07, 9.27], [4.49, 2.16, 10.78], [1.5, 2.16, 10.78], [2.99, 7.51, 10.82], [0.0, 5.48, 10.82], [4.38, 4.27, 10.73], [4.59, 0.06, 10.73], [1.6, 4.27, 10.73], [1.39, 0.06, 10.73], [5.98, 2.04, 12.21], [2.99, 2.29, 12.21], [0.0, 0.0, 12.29], [2.99, 4.33, 12.29], [0.0, 6.62, 12.4], [2.99, 6.37, 12.4], [1.5, 6.49, 13.85], [4.49, 6.49, 13.85], [0.0, 3.11, 13.85], [2.99, 1.22, 13.85], [1.4, 8.65, 13.85], [1.59, 4.34, 13.85], [4.59, 8.65, 13.85], [4.39, 4.34, 13.85], [2.99, 6.37, 15.3], [5.98, 6.62, 15.3], [2.99, 4.33, 15.41], [5.98, 0.0, 15.41], [2.99, 2.29, 15.51], [5.98, 2.04, 15.51], [4.49, 2.16, 16.97], [1.5, 2.16, 16.97], [2.99, 7.44, 16.97], [0.0, 5.55, 16.97], [4.39, 4.32, 16.97], [4.59, 0.01, 16.97], [1.59, 4.32, 16.97], [1.4, 0.01, 16.97], [0.0, 2.04, 18.42], [2.99, 2.29, 18.42], [0.0, 0.0, 18.53], [2.99, 4.33, 18.53], [5.98, 6.62, 18.63], [2.99, 6.37, 18.63], [1.5, 6.49, 20.08], [4.49, 6.49, 20.08], [5.98, 3.11, 20.08], [2.99, 1.22, 20.08], [1.4, 8.65, 20.08], [1.59, 4.34, 20.08], [4.59, 8.65, 20.08], [4.39, 4.34, 20.08], [2.99, 6.37, 21.54], [5.98, 6.62, 21.54], [2.99, 4.33, 21.64], [0.0, 0.0, 21.64], [2.99, 2.29, 21.75], [0.0, 2.04, 21.75], [4.49, 2.16, 23.2], [1.5, 2.16, 23.2], [2.99, 7.44, 23.2], [0.0, 5.55, 23.2], [4.39, 4.32, 23.2], [4.59, 0.01, 23.2], [1.59, 4.32, 23.2], [1.4, 0.01, 23.2], [0.0, 2.04, 24.66], [2.99, 2.29, 24.66], [0.0, 0.0, 24.76], [2.99, 4.33, 24.76], [0.0, 6.62, 24.87], [2.99, 6.37, 24.87], [1.49, 6.49, 26.31], [4.48, 6.5, 26.31], [5.98, 3.09, 26.33], [2.99, 1.23, 26.32], [1.4, 0.01, 26.31], [1.59, 4.32, 26.32], [4.59, 0.01, 26.32], [4.39, 4.32, 26.32], [2.98, 6.33, 27.73], [5.98, 6.66, 27.73], [2.99, 4.29, 27.87], [0.01, 0.04, 27.87], [3.0, 2.26, 28.01], [0.02, 2.06, 28.03], [4.54, 2.21, 29.48], [1.58, 2.09, 29.57], [2.98, 7.42, 29.35], [5.97, 5.54, 29.33], [4.4, 4.37, 29.41], [4.58, 8.62, 29.43], [1.58, 4.34, 29.43], [1.41, 8.62, 29.44], [0.08, 1.78, 30.92], [3.1, 2.52, 30.89], [5.92, 8.43, 30.95], [2.93, 4.51, 30.96], [0.27, 6.5, 31.02], [3.25, 6.45, 31.03], [5.12, 1.59, 56.3], [4.54, 3.97, 56.02], [1.21, -0.0, 56.07], [5.39, 7.59, 55.56], [2.62, 5.01, 55.63], [5.55, 4.23, 54.89], [2.35, 8.57, 55.04], [3.21, 1.19, 55.05], [3.26, 7.34, 55.32], [0.49, 5.44, 55.18], [0.46, 2.97, 54.68], [2.75, 2.95, 53.73], [5.65, 1.21, 53.58], [4.75, 4.49, 53.57], [1.73, 8.4, 53.61], [4.51, 6.54, 52.88], [1.57, 6.31, 52.91], [4.72, 8.56, 51.99], [1.75, 4.26, 52.0], [5.63, 3.3, 51.66], [2.62, 0.93, 51.74], [5.63, 8.58, 50.72], [2.64, 4.25, 50.71], [3.53, 5.52, 50.69], [3.53, 2.98, 50.73], [0.53, 1.19, 50.74], [0.54, 7.31, 50.69], [2.67, 7.47, 49.7], [5.66, 5.36, 49.71], [4.73, 8.6, 49.46], [1.74, 4.23, 49.45], [4.13, 2.08, 48.64], [1.14, 2.08, 48.65], [4.74, 4.23, 47.84], [1.74, 8.6, 47.83], [5.66, 7.47, 47.59], [2.67, 5.35, 47.58], [5.63, 4.25, 46.58], [2.64, 8.58, 46.57], [3.53, 1.19, 46.55], [3.53, 7.31, 46.59], [0.53, 5.52, 46.6], [0.54, 2.98, 46.55], [2.67, 3.14, 45.56], [5.66, 1.03, 45.57], [4.73, 4.27, 45.32], [1.74, 8.56, 45.31], [4.13, 6.41, 44.5], [1.14, 6.41, 44.51], [4.74, 8.56, 43.7], [1.74, 4.27, 43.69], [5.66, 3.14, 43.45], [2.67, 1.02, 43.44], [5.63, 8.58, 42.44], [2.64, 4.25, 42.43], [3.53, 5.52, 42.41], [3.53, 2.98, 42.45], [0.53, 1.19, 42.46], [0.54, 7.31, 42.41], [2.67, 7.47, 41.42], [5.66, 5.36, 41.43], [4.73, 8.6, 41.18], [1.74, 4.23, 41.17], [4.13, 2.08, 40.36], [1.14, 2.08, 40.37], [4.74, 4.23, 39.56], [1.74, 8.6, 39.55], [5.66, 7.47, 39.31], [2.67, 5.35, 39.3], [5.63, 4.25, 38.3], [2.64, 8.58, 38.29], [3.53, 1.19, 38.27], [3.53, 7.31, 38.31], [0.53, 5.52, 38.32], [0.54, 2.98, 38.27], [2.64, 3.13, 37.19], [5.64, 0.93, 37.31], [4.73, 4.26, 37.03], [1.73, 8.58, 37.03], [4.39, 6.44, 36.27], [1.41, 6.43, 36.26], [4.65, 8.53, 35.29], [1.73, 4.38, 35.32], [5.75, 3.08, 35.3], [2.66, 0.86, 34.88], [5.69, 8.57, 34.14], [2.72, 4.33, 34.14], [3.69, 5.53, 34.2], [3.52, 3.01, 34.21], [0.54, 1.21, 34.22], [0.63, 7.34, 34.19], [2.38, 7.37, 32.81], [5.42, 5.5, 32.79], [4.9, 8.55, 32.78], [1.91, 4.42, 32.8], [4.96, 2.67, 32.57]], "largest_force_eV_per_A": 0.041}, "notes_on_the_results": {"warnings": ["Ag₃PO₄'s bare levels, and so the dipole, are those of its partly filled plane, and may be far from a real surface's. So may the line-up, where the crystals hardly bond.", "The joined cell has rearranged, moving an atom of Ag in Ag₃PO₄ by 2.3 Å, and another search could end elsewhere.", "Alone, the slab of Ag₃PO₄ has rearranged, moving an atom of Ag by 1.3 Å. Its bare levels are that slab's, and the work is measured against it."]}, "run_times": ["structure search with the learned potential PET-MAD and D3 (208 atoms): 913 s on 16 vCPUs (AMD EPYC).", "r²SCAN+rVV10 potentials and edges of a bulk crystal in our DFT code, 2 runs (14 to 16 atoms): 10 to 12 s each on 16 vCPUs (AMD EPYC, Intel Xeon).", "HSE06 band edges of a bulk crystal in our DFT code, 2 runs (14 to 16 atoms): 15 s each on 16 vCPUs (AMD EPYC).", "r²SCAN+rVV10 relaxation of a slab in our DFT code, 5 runs (96 to 208 atoms): 134 to 847 s each on 16 vCPUs (AMD EPYC, Intel Xeon).", "r²SCAN+rVV10 single point of a slab in our DFT code, 2 runs (208 atoms): 251 to 255 s each on 60 vCPUs (AMD EPYC, Intel Xeon).", "r²SCAN+rVV10 single point of a slab in our DFT code, 3 runs (96 to 112 atoms): 123 to 235 s each on 16 vCPUs (Intel Xeon)."]}